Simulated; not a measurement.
{"formula": "Sr5As3F", "space_group": "I4/mcm", "property": "orbital make-up of the electronic states", "method": {"name": "r²SCAN+rVV10, with Löwdin's projections of the states", "program": "our DFT code", "known_error": "In our tests on 61 crystals, our DFT code and VASP agreed within 0.05 eV on a centre and 1 point on a share nine times in ten, but another choice of orbitals often changes a share by 10 to 60% of itself, and typically moves a centre by 0.1 eV, or by 0.3 for an early metal's d and 0.7 for a metal's p."}, "notes": ["Our DFT code projects the states on free atoms' orbitals, made orthogonal by Löwdin's method, and our own script averages over energy, so counts and shares are approximate.", "A shell's centre is the mean energy of the middle 80% of its filled states, over all its element's atoms, and its marks are the means around their 10% and 90% points. Its count includes its share of the bonds, so a formally empty shell has one too.", "What a shell has below the lowest energy that is counted, as in the 2s bands of N, O and F, is left out, so its count can be short.", "Energies are from the valence-band top, and states are counted down to −12 eV, or −17 for As 4s. A shell may have gaps between its marks, so its centre is a mean and needn't be a level. Weight in a distant band can pull a mark far out, and the centre too.", "The shares of the highest filled and the lowest empty state are means over any states that are degenerate with them. Those within 0.3 eV can differ, since a flatter band nearby can outweigh that state.", "The rest of the states lies in shells that aren't named, such as most elements' outer s, or in no orbital, as between the atoms. At the lowest empty state it is so large that the named shells are a poor description. Most metals' empty p shells aren't projected on, so their neighbours' counts and shares take in part of that weight.", "The empty d shell of Sr is projected on for the shares, and not for the counts.", "The d shell of Sr is wide enough to take in part of the neighbours' states, so its weight in the filled states can be too high.", "The remaining notes are on the crystal's structure and ground state.", "The gap in r²SCAN+rVV10 is typically 20 to 30% too narrow, by our tests."], "structure": {"cell": {"a": 8.471, "c": 14.182}, "sites": [["Sr", "4c", 0, 0, 0], ["Sr", "16l", 0.1532, 0.6532, 0.1377], ["As", "4a", 0, 0, 0.25], ["As", "8h", 0.3456, 0.8456, 0], ["F", "4b", 0, 0.5, 0.25]], "relaxed_in": "r²SCAN+rVV10", "starting_structure": "a guess, made by putting other elements into another crystal's structure, and relaxing or resizing it with learned potentials"}, "values": {"filled_shells": {"As 4s": {"electrons_per_atom": 1.8, "centre_eV": -9.47, "lower_mark_eV": -9.7, "upper_mark_eV": -9.3}, "As 4p": {"electrons_per_atom": 4.9, "centre_eV": -1.44, "lower_mark_eV": -2.4, "upper_mark_eV": -0.6}, "F 2p": {"electrons_per_atom": 5.7, "centre_eV": -7.22, "lower_mark_eV": -7.3, "upper_mark_eV": -7.2}}, "shares_within_0.3_eV_of_the_valence_band_top_percent": {"As 4p": 72, "Sr 4d": 23, "F 2p": 1, "As 4s": 1, "the rest": 3}, "shares_within_0.3_eV_of_the_conduction_band_bottom_percent": {"Sr 4d": 61, "As 4s": 6, "As 4p": 4, "F 2p": 1, "the rest": 28}, "shares_of_the_highest_filled_state_percent": {"As 4p": 79, "Sr 4d": 17, "F 2p": 1, "the rest": 3}, "shares_of_the_lowest_empty_state_percent": {"As 4s": 27, "Sr 4d": 5, "As 4p": 1, "the rest": 67}}, "ground_state": {"method": "r²SCAN+rVV10", "program": "our DFT code", "energy_above_hull_meV_per_atom": 0, "magnetic_order": "none"}, "run_times": {"this_property": ["Our DFT code, r²SCAN+rVV10 single point with density of states, 2 runs (18 atoms, 4×4×4 k-mesh, 8×8×8 k-mesh for the density of states): 31 to 43 s each on 16 vCPUs (AMD EPYC).", "Of these, the runs added for the analysis of the shells (methods run: r²SCAN+rVV10) used 11 vCPU-minutes.", "Of these, the runs added for the analysis of the band edges (methods run: r²SCAN+rVV10) used 8.3 vCPU-minutes.", "A calculation may also rest on runs that weren't added for it."]}}